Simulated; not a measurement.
{"material": "Cmc2₁ MoP₂(010) on Pnma Ca₂SiO₄(110)", "family": "metals on semiconductors and insulators", "design": {"substrate": "Ca2SiO4", "film": "MoP2", "fit": 1}, "method": "One abrupt interface between two stoichiometric slabs in vacuum, at 0 K, with the film strained to the substrate. Indices are on the axes of each space group's standard setting. Each crystal was relaxed beforehand in r²SCAN+rVV10 in VASP. The learned potential PET-MAD ranked its faces and endings, and with D3 chose the arrangement, and but for magnetic metals and some other magnets set the film's thinning and inner displacements and each slab's far face, which DFT holds as they are. r²SCAN+rVV10 in our DFT code (PAW, 480 eV, dipole correction) relaxed up to 6 Å on each side of the interface, and the same atoms of each slab alone, for up to three pairs of endings. The values are those of the pair with the highest work of separation less the cost of its two cuts, which is the potential's less what the bare slabs gain in DFT. Band edges are those of the unstrained bulk crystals in HSE06, plus any spin–orbit shift from r²SCAN in VASP, lined up by the atoms' potentials in each slab's middle, and followed to the interface along any field there.", "check_against_measurements": {"summary": "The barriers were compared with published measurements on 249 pairs, whatever face was measured and with a pair's two barriers related by its measured gap, and were 0.45 eV off for electrons and 0.53 for holes (root mean square), with the largest misses on wide gaps. Their differences between two substrates under one metal beat predicting none, though for electrons only narrowly without the gaps of over 5 eV, but those between two metals on one substrate didn't: they were 0.44 eV off against 0.38, though 70% of those measured at 0.2 eV or more had the right sign. The works were compared with those of 62 pairs, mostly from liquid drops on ceramics or glass and then raised by 28% (the median by which the solid metals' calculated surface energies exceed their liquids' measured surface tensions), and were 0.76 J/m² too high on average, most of all on nitrides, SiC and diamond, and their differences were worse than predicting none (1.04 against 0.54 J/m²). The dipole is unchecked. Where two metals' barriers were calculated to differ by 0.65 eV or more, the measured difference was typically a third of that, so a ranking of metals is the calculation's, and may not hold in real contacts. The 25 electron barriers that were calculated at 0.6 eV or less, with 1.5 eV or more for holes, were 0.5 eV too low on average. About a fifth of the library was added after this comparison: most of its magnets, ordered alloys and semimetals, every crystal of over 24 atoms, and those with Pr, Nd or a noble gas. Eleven electron barriers with those metals, seven of them Cr's, were then 0.77 eV off, or 0.43 without Cr on BN, which was 2.2 eV too low. Three more were stopped unfinished.", "properties": {"electron barrier": {"bar": "missed, with an error in a change of substrate of 0.63 eV, against a bar of 0.40 and 1.31 for predicting no change", "least_change_taken_as_resolved": "0.65 eV"}, "hole barrier": {"bar": "missed, with an error in a change of substrate of 0.80 eV, against a bar of 0.40 and 1.71 for predicting no change", "least_change_taken_as_resolved": "0.8 eV"}}, "failed": {"a barrier's change between two metals on one substrate": "an error of 0.44 eV, against a bar of 0.40 and 0.38 for predicting no change", "work of separation": "an error in a change of 1.04 J/m², against a bar of 0.45 and 0.54 for predicting no change"}}, "known_limit": "Against measurements of liquid metals on crystals with a gap, this method's works of separation did worse than predicting no change. They are those of ideal, clean faces, and can be many times the measured ones, above all on diamond, SiC and nitrides.", "warnings": ["Only those faces of Ca₂SiO₄ that have small cells were tried, so it may have one of lower energy.", "Nothing tests how far the two crystals would react in time, or whether this interface could be grown. Other faces, endings or oxygen contents can give very different values."], "caution": "Some of these results are doubtful; see the notes after them.", "substrate": {"formula": "Ca2SiO4", "space_group": "Pnma", "lattice_lengths_A": [11.174, 6.745, 5.072], "face": "(110)", "cells_in_the_ending": 1, "outer_planes_before_relaxing": "Ca, O₂ at 1.2 Å, SiO₂ at 2.1 Å, Ca₂ at 2.8 Å (the cut goes through a plane of Ca₄, and leaves it partly filled, with Ca)", "on_the_relaxed_bare_face": "each element's outermost atom lies at a depth of 0.0 Å for Ca, 0.8 Å for O and 1.7 Å for Si", "hse06_gap_eV": 5.93, "r2scan_rvv10_gap_without_spin_orbit_coupling_eV": 4.7, "spin_orbit_coupling_included": false, "bare_ionisation_energy_eV": 3.98, "bare_electron_affinity_eV": -1.95}, "film": {"formula": "MoP2", "space_group": "Cmc2_1", "lattice_lengths_A": [3.156, 11.183, 4.99], "face": "(010)", "cells_in_the_ending": 1, "outer_planes_before_relaxing": "P, MoP at 1.3 Å", "on_the_relaxed_bare_face": "each element's outermost atom lies at a depth of 0.0 Å for P and 1.2 Å for Mo", "note": "The lattice lengths are the unstrained crystal's, and the bare levels the strained film's.", "bare_work_function_eV": 4.9}, "fit": "4 cells of MoP₂(010) on 1 of Ca₂SiO₄(110), with [001] along [001], in 66.2 Å² and 170 atoms; the film is strained by +3.4% and +1.7% in the plane and −1.0% along its normal", "values": {"electron_barrier_eV": 4.99, "hole_barrier_eV": 0.94, "work_of_separation_J_per_m2": 0.3, "shortest_distance_across_A": 2.95, "interface_dipole_eV": 1.86}, "standard_errors": {}, "definitions": {"electron_barrier_eV": "The substrate's conduction edge less the Fermi level.", "hole_barrier_eV": "The Fermi level less the substrate's valence edge.", "work_of_separation_J_per_m2": "The energy to part the interface into two relaxed slabs, with the film still strained.", "shortest_distance_across_A": "The shortest distance between an atom of the substrate and one of the film.", "interface_dipole_eV": "How far joining raises the film's levels against the substrate's, from where a common vacuum level puts them."}, "search": ["the learned potential PET-MAD, with D3's dispersion, relaxed 32 placings, and has a work of separation of 0.53 J/m² for this one", "Ca₂SiO₄ ends, before relaxing and in one cell of its face, in Ca, O₂ at 1.2 Å, SiO₂ at 2.1 Å, Ca₂ at 2.8 Å (the cut goes through a plane of Ca₄, and leaves it partly filled, with Ca)", "MoP₂ ends, before relaxing and in one cell of its face, in P, MoP at 1.3 Å"], "other_endings": [], "bonding": "shortest distance across 2.95 Å (P–Ca, the film's atom first); contacts within 1.17 times their covalent radii and 0.7 Å of both atoms' shortest: P–Ca 3.0 per nm² at 2.95–2.98 Å", "structure": {"cell_A": [[5.072, 0.0, 0.0], [0.0, 13.052, 0.0], [0.0, 0.0, 53.76]], "symbols": "Ca O O O Si O Ca Ca Ca O Si O O O O O O Si O Ca Ca Ca Ca O Si O O O O O O Si O Ca Ca Ca Ca O Si O O O O O O Si O Ca Ca Ca Ca O Si O O O O O O Si O Ca Ca Ca Ca O Si O O O O O O Si O Ca Ca Ca Ca O Si O O O O O O Si O Ca Ca Ca O Si O O O Ca P Mo P P Mo P P Mo P P Mo P P Mo P P Mo P P Mo P P Mo P P Mo P P Mo P P Mo P P Mo P P Mo P P Mo P P Mo P P Mo P P Mo P P Mo P P Mo P P Mo P P Mo P P Mo P P Mo P P Mo P", "substrate_atoms": 98, "positions_from_the_learned_potential_A": [[0.03, 1.26, 6.9], [3.68, 12.89, 7.69], [3.66, 2.36, 8.05], [1.35, 1.0, 8.6], [2.98, 0.98, 8.66], [1.41, 10.24, 9.06], [5.06, 8.55, 9.82], [0.01, 12.04, 9.42], [5.03, 2.62, 10.06], [3.59, 0.77, 10.16], [2.14, 10.37, 10.52], [3.78, 10.4, 10.48], [4.15, 4.39, 10.88], [4.11, 7.09, 11.04], [1.51, 9.13, 11.4], [1.49, 11.73, 11.2], [1.23, 5.73, 11.77], [4.69, 5.71, 11.69], [1.07, 2.13, 11.91], [2.58, 0.36, 12.34], [2.49, 4.01, 12.44], [5.07, 10.51, 12.54], [2.48, 7.41, 12.71], [3.97, 5.61, 13.19], [0.37, 2.14, 13.41], [3.82, 2.14, 13.37], [3.56, 9.21, 13.73], [3.56, 11.82, 13.77], [1.03, 0.82, 14.14], [1.03, 3.43, 14.18], [1.28, 10.48, 14.49], [2.9, 10.51, 14.51], [1.51, 6.96, 14.78], [5.02, 5.16, 15.22], [0.0, 8.71, 15.4], [2.54, 2.19, 15.4], [0.05, 12.27, 15.58], [3.56, 10.47, 16.02], [2.17, 6.92, 16.28], [3.8, 6.95, 16.31], [4.05, 0.94, 16.62], [4.04, 3.55, 16.66], [1.51, 5.61, 17.03], [1.51, 8.22, 17.07], [1.26, 2.21, 17.38], [4.71, 2.24, 17.4], [1.03, 11.75, 17.66], [2.59, 9.94, 18.11], [2.54, 0.45, 18.29], [0.0, 6.97, 18.29], [2.48, 4.0, 18.46], [4.04, 2.2, 18.91], [0.37, 11.7, 19.17], [3.81, 11.74, 19.19], [3.56, 5.73, 19.5], [3.56, 8.34, 19.55], [1.03, 10.39, 19.91], [1.03, 13.0, 19.96], [1.28, 6.99, 20.27], [2.9, 7.03, 20.29], [1.51, 3.48, 20.55], [5.02, 1.67, 21.0], [0.0, 5.23, 21.17], [2.54, 11.75, 21.17], [0.05, 8.79, 21.35], [3.56, 6.98, 21.8], [2.17, 3.43, 22.06], [3.8, 3.47, 22.08], [4.05, 10.51, 22.39], [4.04, 0.07, 22.43], [1.52, 2.1, 22.77], [1.49, 4.7, 22.84], [1.25, 11.8, 23.16], [4.7, 11.81, 23.17], [1.1, 8.31, 23.36], [2.58, 6.52, 23.89], [2.57, 9.95, 24.16], [0.01, 3.4, 24.06], [2.49, 0.52, 24.26], [4.01, 11.81, 24.65], [0.36, 8.23, 24.86], [3.83, 8.2, 24.77], [3.58, 2.23, 25.37], [3.57, 4.82, 25.17], [0.94, 6.85, 25.52], [0.9, 9.55, 25.66], [1.29, 3.57, 26.08], [2.92, 3.58, 26.05], [1.48, 0.15, 26.33], [0.04, 11.34, 26.55], [5.03, 1.88, 27.22], [0.02, 5.38, 26.78], [3.65, 3.73, 27.51], [2.13, 12.98, 27.84], [3.76, 12.97, 27.87], [1.45, 11.58, 28.38], [1.43, 1.08, 28.79], [0.02, 12.64, 29.68], [0.94, 11.03, 46.86], [4.63, 9.41, 45.58], [2.69, 11.04, 45.53], [0.16, 11.04, 43.89], [2.08, 9.41, 43.66], [3.59, 11.04, 42.48], [1.07, 9.4, 41.36], [4.62, 11.05, 40.19], [2.7, 9.43, 39.91], [0.17, 12.69, 38.4], [2.08, 11.06, 38.12], [3.61, 9.4, 36.95], [1.05, 11.04, 35.83], [4.62, 9.41, 34.66], [2.71, 11.03, 34.44], [0.15, 11.04, 32.79], [2.09, 12.68, 32.77], [3.43, 11.01, 31.45], [0.94, 1.25, 46.86], [4.63, 12.68, 45.58], [2.69, 1.25, 45.53], [0.16, 1.25, 43.89], [2.08, 12.67, 43.66], [3.59, 1.25, 42.48], [1.07, 12.67, 41.36], [4.62, 1.26, 40.19], [2.7, 12.69, 39.91], [0.17, 2.91, 38.4], [2.08, 1.27, 38.12], [3.61, 12.66, 36.95], [1.06, 1.26, 35.83], [4.62, 12.68, 34.66], [2.71, 1.27, 34.43], [0.14, 1.26, 32.78], [2.1, 2.91, 32.73], [3.43, 1.28, 31.42], [0.94, 4.51, 46.86], [4.63, 2.89, 45.58], [2.69, 4.51, 45.53], [0.16, 4.52, 43.89], [2.08, 2.88, 43.66], [3.59, 4.52, 42.48], [1.07, 2.88, 41.36], [4.62, 4.53, 40.19], [2.7, 2.91, 39.91], [0.17, 6.17, 38.4], [2.08, 4.53, 38.12], [3.61, 2.88, 36.95], [1.06, 4.52, 35.83], [4.62, 2.89, 34.66], [2.71, 4.52, 34.42], [0.16, 4.52, 32.77], [2.11, 6.15, 32.73], [3.48, 4.52, 31.42], [0.94, 7.77, 46.86], [4.63, 6.15, 45.58], [2.69, 7.78, 45.53], [0.16, 7.78, 43.89], [2.08, 6.15, 43.66], [3.59, 7.78, 42.48], [1.07, 6.14, 41.36], [4.62, 7.79, 40.19], [2.7, 6.17, 39.91], [0.17, 9.43, 38.4], [2.08, 7.79, 38.12], [3.61, 6.14, 36.95], [1.06, 7.78, 35.83], [4.62, 6.15, 34.66], [2.71, 7.77, 34.43], [0.16, 7.78, 32.78], [2.1, 9.39, 32.75], [3.47, 7.78, 31.44]], "relaxed_positions_A": [[0.03, 1.26, 6.9], [3.68, 12.89, 7.69], [3.66, 2.36, 8.05], [1.35, 1.0, 8.6], [2.98, 0.98, 8.66], [1.41, 10.24, 9.06], [5.06, 8.55, 9.82], [0.01, 12.04, 9.42], [5.03, 2.62, 10.06], [3.59, 0.77, 10.16], [2.14, 10.37, 10.52], [3.78, 10.4, 10.48], [4.15, 4.39, 10.88], [4.11, 7.09, 11.04], [1.51, 9.13, 11.4], [1.49, 11.73, 11.2], [1.23, 5.73, 11.77], [4.69, 5.71, 11.69], [1.07, 2.13, 11.91], [2.58, 0.36, 12.34], [2.49, 4.01, 12.44], [5.07, 10.51, 12.54], [2.48, 7.41, 12.71], [3.97, 5.61, 13.19], [0.37, 2.14, 13.41], [3.82, 2.14, 13.37], [3.56, 9.21, 13.73], [3.56, 11.82, 13.77], [1.03, 0.82, 14.14], [1.03, 3.43, 14.18], [1.28, 10.48, 14.49], [2.9, 10.51, 14.51], [1.51, 6.96, 14.78], [5.02, 5.16, 15.22], [0.0, 8.71, 15.4], [2.54, 2.19, 15.4], [0.05, 12.27, 15.58], [3.56, 10.47, 16.02], [2.17, 6.92, 16.28], [3.8, 6.95, 16.31], [4.05, 0.94, 16.62], [4.04, 3.55, 16.66], [1.51, 5.61, 17.03], [1.51, 8.22, 17.07], [1.26, 2.21, 17.38], [4.71, 2.24, 17.4], [1.03, 11.75, 17.66], [2.59, 9.94, 18.11], [2.54, 0.45, 18.29], [0.0, 6.97, 18.29], [2.48, 4.0, 18.46], [4.04, 2.2, 18.91], [0.37, 11.7, 19.17], [3.81, 11.74, 19.19], [3.56, 5.73, 19.5], [3.56, 8.34, 19.55], [1.03, 10.39, 19.91], [1.03, 13.0, 19.96], [1.28, 6.99, 20.27], [2.9, 7.03, 20.29], [1.51, 3.48, 20.55], [5.02, 1.67, 21.0], [0.0, 5.23, 21.17], [2.54, 11.75, 21.17], [0.05, 8.79, 21.35], [3.56, 6.98, 21.8], [2.17, 3.43, 22.06], [3.8, 3.47, 22.08], [4.05, 10.51, 22.39], [4.04, 0.07, 22.43], [1.53, 2.1, 22.79], [1.49, 4.7, 22.85], [1.26, 11.79, 23.2], [4.7, 11.81, 23.16], [1.1, 8.32, 23.38], [2.59, 6.49, 23.85], [2.58, 9.96, 24.15], [0.01, 3.38, 24.04], [2.5, 0.54, 24.25], [4.01, 11.81, 24.65], [0.37, 8.23, 24.86], [3.83, 8.19, 24.78], [3.6, 2.22, 25.4], [3.58, 4.81, 25.17], [0.97, 6.88, 25.54], [0.89, 9.56, 25.67], [1.3, 3.56, 26.09], [2.94, 3.58, 26.07], [1.5, 0.17, 26.37], [0.08, 11.39, 26.51], [5.06, 1.9, 27.22], [0.03, 5.38, 26.76], [3.66, 3.74, 27.52], [2.14, 12.98, 27.87], [3.78, 12.97, 27.89], [1.48, 11.58, 28.4], [1.44, 1.05, 28.85], [0.01, 12.61, 29.65], [0.92, 11.02, 46.9], [4.62, 9.4, 45.62], [2.67, 11.03, 45.57], [0.15, 11.03, 43.93], [2.07, 9.4, 43.7], [3.58, 11.03, 42.52], [1.06, 9.39, 41.4], [4.6, 11.04, 40.23], [2.69, 9.42, 39.95], [0.15, 12.68, 38.44], [2.07, 11.04, 38.16], [3.59, 9.39, 36.99], [1.04, 11.03, 35.88], [4.59, 9.4, 34.68], [2.67, 11.03, 34.47], [0.14, 11.04, 32.88], [2.09, 12.67, 32.73], [3.46, 11.0, 31.51], [0.92, 1.23, 46.9], [4.62, 12.66, 45.62], [2.67, 1.24, 45.57], [0.15, 1.24, 43.93], [2.07, 12.66, 43.7], [3.58, 1.24, 42.52], [1.06, 12.65, 41.4], [4.6, 1.25, 40.23], [2.69, 12.68, 39.95], [0.15, 2.89, 38.44], [2.07, 1.25, 38.16], [3.59, 12.65, 36.99], [1.04, 1.25, 35.88], [4.6, 12.67, 34.68], [2.67, 1.26, 34.47], [0.14, 1.25, 32.87], [2.08, 2.88, 32.71], [3.48, 1.27, 31.48], [0.92, 4.5, 46.9], [4.62, 2.88, 45.62], [2.67, 4.5, 45.57], [0.15, 4.5, 43.93], [2.07, 2.87, 43.7], [3.58, 4.5, 42.52], [1.06, 2.87, 41.4], [4.6, 4.51, 40.23], [2.69, 2.89, 39.95], [0.15, 6.16, 38.44], [2.07, 4.52, 38.16], [3.59, 2.86, 36.99], [1.04, 4.51, 35.88], [4.59, 2.88, 34.67], [2.67, 4.51, 34.46], [0.13, 4.51, 32.87], [2.08, 6.14, 32.72], [3.47, 4.51, 31.49], [0.92, 7.76, 46.9], [4.62, 6.14, 45.62], [2.67, 7.76, 45.57], [0.15, 7.77, 43.93], [2.07, 6.14, 43.7], [3.58, 7.77, 42.52], [1.06, 6.13, 41.4], [4.6, 7.78, 40.23], [2.69, 6.16, 39.95], [0.15, 9.42, 38.44], [2.07, 7.78, 38.16], [3.59, 6.13, 36.99], [1.04, 7.77, 35.88], [4.59, 6.14, 34.67], [2.67, 7.76, 34.47], [0.13, 7.76, 32.87], [2.08, 9.39, 32.73], [3.47, 7.77, 31.49]], "largest_force_eV_per_A": 0.077}, "notes_on_the_results": {"warnings": ["The slab of Ca₂SiO₄ carries a field, by which its levels are put 0.18 eV higher at the interface than in its middle. The values are less sure for that.", "Alone, the slab of Ca₂SiO₄ has states deep in its gap, as a face that isn't fully reconstructed does. Its bare levels, the dipole and the work may therefore be far from a real surface's, and so may the line-up where the crystals hardly bond."]}, "run_times": ["structure search with the learned potential PET-MAD and D3 (170 atoms): 343 s on 16 vCPUs (Intel Xeon).", "r²SCAN+rVV10 potentials and edges of a bulk crystal in our DFT code (28 atoms): 15 s on 16 vCPUs (AMD EPYC).", "HSE06 band edges of a bulk crystal in our DFT code (28 atoms): 21 s on 60 vCPUs (AMD EPYC).", "r²SCAN+rVV10 relaxation of a slab in our DFT code, 3 runs (72 to 170 atoms): 126 to 1,182 s each on 16 vCPUs (Intel Xeon).", "r²SCAN+rVV10 single point of a slab in our DFT code (170 atoms): 512 s on 60 vCPUs (Intel Xeon).", "r²SCAN+rVV10 single point of a slab in our DFT code, 2 runs (72 to 98 atoms): 97 to 438 s each on 16 vCPUs (Intel Xeon)."]}